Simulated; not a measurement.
{"material": "P6₃/mmc C(0001) on P-31m PbSb₂O₆(11-20)", "family": "metals on semiconductors and insulators", "design": {"substrate": "PbSb2O6", "film": "C P6_3/mmc", "fit": 1}, "method": "One abrupt interface between two stoichiometric slabs in vacuum, at 0 K, with the film strained to the substrate. Indices are on the axes of each space group's standard setting. Each crystal was relaxed beforehand in r²SCAN+rVV10 in VASP. The learned potential PET-MAD ranked its faces and endings, and with D3 chose the arrangement, and but for magnetic metals and some other magnets set the film's thinning and inner displacements and each slab's far face, which DFT holds as they are. r²SCAN+rVV10 in our DFT code (PAW, 480 eV, dipole correction) relaxed up to 6 Å on each side of the interface, and the same atoms of each slab alone, for up to three pairs of endings. The values are those of the pair with the highest work of separation less the cost of its two cuts, which is the potential's less what the bare slabs gain in DFT. Band edges are those of the unstrained bulk crystals in HSE06, plus any spin–orbit shift from r²SCAN in VASP, lined up by the atoms' potentials in each slab's middle, and followed to the interface along any field there.", "check_against_measurements": {"summary": "The barriers were compared with published measurements on 249 pairs, whatever face was measured and with a pair's two barriers related by its measured gap, and were 0.45 eV off for electrons and 0.53 for holes (root mean square), with the largest misses on wide gaps. Their differences between two substrates under one metal beat predicting none, though for electrons only narrowly without the gaps of over 5 eV, but those between two metals on one substrate didn't: they were 0.44 eV off against 0.38, though 70% of those measured at 0.2 eV or more had the right sign. The works were compared with those of 62 pairs, mostly from liquid drops on ceramics or glass and then raised by 28% (the median by which the solid metals' calculated surface energies exceed their liquids' measured surface tensions), and were 0.76 J/m² too high on average, most of all on nitrides, SiC and diamond, and their differences were worse than predicting none (1.04 against 0.54 J/m²). The dipole is unchecked. Where two metals' barriers were calculated to differ by 0.65 eV or more, the measured difference was typically a third of that, so a ranking of metals is the calculation's, and may not hold in real contacts. The 25 electron barriers that were calculated at 0.6 eV or less, with 1.5 eV or more for holes, were 0.5 eV too low on average. About a fifth of the library was added after this comparison: most of its magnets, ordered alloys and semimetals, every crystal of over 24 atoms, and those with Pr, Nd or a noble gas. Eleven electron barriers with those metals, seven of them Cr's, were then 0.77 eV off, or 0.43 without Cr on BN, which was 2.2 eV too low. Three more were stopped unfinished.", "properties": {"electron barrier": {"bar": "missed, with an error in a change of substrate of 0.63 eV, against a bar of 0.40 and 1.31 for predicting no change", "least_change_taken_as_resolved": "0.65 eV"}, "hole barrier": {"bar": "missed, with an error in a change of substrate of 0.80 eV, against a bar of 0.40 and 1.71 for predicting no change", "least_change_taken_as_resolved": "0.8 eV"}}, "failed": {"a barrier's change between two metals on one substrate": "an error of 0.44 eV, against a bar of 0.40 and 0.38 for predicting no change", "work of separation": "an error in a change of 1.04 J/m², against a bar of 0.45 and 0.54 for predicting no change"}}, "known_limit": "Against measurements of liquid metals on crystals with a gap, this method's works of separation did worse than predicting no change. They are those of ideal, clean faces, and can be many times the measured ones, above all on diamond, SiC and nitrides.", "warnings": ["Nothing tests how far the two crystals would react in time, or whether this interface could be grown. Other faces, endings or oxygen contents can give very different values."], "caution": "Some of these results are doubtful; see the notes after them.", "substrate": {"formula": "PbSb2O6", "space_group": "P-31m", "lattice_lengths_A": [5.313, 5.313, 5.35], "face": "(11-20)", "cells_in_the_ending": 1, "outer_planes_before_relaxing": "O₂, O at 0.4 Å, PbSb₂ at 1.0 Å, O at 1.6 Å", "on_the_relaxed_bare_face": "each element's outermost atom lies at a depth of 0.0 Å for O, 0.8 Å for Pb and 1.1 Å for Sb", "hse06_gap_eV": 3.21, "r2scan_rvv10_gap_without_spin_orbit_coupling_eV": 2.53, "spin_orbit_coupling_included": true, "bare_ionisation_energy_eV": 7.44, "bare_electron_affinity_eV": 4.22}, "film": {"formula": "C", "space_group": "P6_3/mmc", "lattice_lengths_A": [2.456, 2.456, 6.64], "face": "(0001)", "cells_in_the_ending": 1, "outer_planes_before_relaxing": "C₂, C₂ at 3.3 Å", "note": "The lattice lengths are the unstrained crystal's, and the bare levels the strained film's.", "bare_work_function_eV": 4.27}, "fit": "19 cells of C(0001) on 2 of PbSb₂O₆(11-20), with [17-80] along [1-101], in 98.5 Å² and 278 atoms; the film is strained by −0.1% and −0.7% in the plane and +0.3% along its normal", "values": {"electron_barrier_eV": 0.39, "hole_barrier_eV": 2.82, "work_of_separation_J_per_m2": 0.28, "shortest_distance_across_A": 2.9, "interface_dipole_eV": -0.35}, "standard_errors": {"electron_barrier_eV": 0.12, "hole_barrier_eV": 0.12, "interface_dipole_eV": 0.12}, "definitions": {"electron_barrier_eV": "The substrate's conduction edge less the Fermi level.", "hole_barrier_eV": "The Fermi level less the substrate's valence edge.", "work_of_separation_J_per_m2": "The energy to part the interface into two relaxed slabs, with the film still strained.", "shortest_distance_across_A": "The shortest distance between an atom of the substrate and one of the film.", "interface_dipole_eV": "How far joining raises the film's levels against the substrate's, from where a common vacuum level puts them.", "standard_errors": "Rough allowances for tied endings, a field in a slab, charge in r²SCAN's bands or a semimetal's gap on the k-mesh. They aren't statistical, and leave out the method's own error."}, "search": ["the learned potential PET-MAD, with D3's dispersion, relaxed 32 placings, and has a work of separation of 0.30 J/m² for this one", "PbSb₂O₆ ends, before relaxing and in one cell of its face, in O₂, O at 0.4 Å, PbSb₂ at 1.0 Å, O at 1.6 Å", "C ends, before relaxing and in one cell of its face, in C₂, C₂ at 3.3 Å"], "other_endings": [], "bonding": "shortest distance across 2.90 Å (C–O, the film's atom first); contacts within 1.17 times their covalent radii and 0.7 Å of both atoms' shortest: none", "structure": {"cell_A": [[5.35, 9.203, 0.0], [-5.35, 9.203, 0.0], [0.0, 0.0, 44.8]], "symbols": "O O O Pb Sb Sb O O O O O O Pb Sb Sb O O O O O O Pb Sb Sb O O O O O O Pb Sb Sb O O O O O O Pb Sb Sb O O O O O O Pb Sb Sb O O O O O O Pb Sb Sb O O O O O O Pb Sb Sb O O O O O O Pb Sb Sb O O O O O O Pb Sb Sb O O O O O O Pb Sb Sb O O O O O O Pb Sb Sb O O O O O O Pb Sb Sb O O O O O O Pb Sb Sb O O O C C C C C C C C C C C C C C C C C C C C C C C C C C C C C C C C C C C C C C C C C C C C C C C C C C C C C C C C C C C C C C C C C C C C C C C C C C C C C C C C C C C C C C C C C C C C C C C C C C C C C C C C C C C C C C C C C C C C C C C C C C C C C C C C C C C C C C C C C C C C C C C C C C C C C C C C", "substrate_atoms": 126, "positions_from_the_learned_potential_A": [[-3.56, 10.92, 6.71], [1.78, 7.48, 6.71], [1.3, 4.6, 7.26], [0.47, 9.2, 7.54], [2.43, 6.13, 7.83], [-2.92, 12.27, 7.83], [-1.64, 13.8, 8.04], [3.76, 7.29, 8.8], [-1.59, 11.11, 8.81], [1.49, 6.32, 9.55], [1.49, 2.88, 9.55], [1.62, 9.2, 9.71], [-0.07, 4.6, 10.42], [-2.65, 10.75, 10.44], [2.7, 7.65, 10.44], [3.78, 9.2, 11.08], [-1.55, 12.05, 11.48], [-1.55, 15.56, 11.48], [-3.78, 10.95, 12.1], [1.57, 7.46, 12.1], [1.57, 4.6, 12.47], [-0.0, 9.2, 13.11], [2.68, 6.14, 13.11], [-2.68, 12.27, 13.11], [-1.57, 13.8, 13.75], [3.78, 7.46, 14.12], [-1.57, 10.95, 14.12], [1.57, 6.35, 14.76], [1.57, 2.86, 14.76], [1.57, 9.2, 15.12], [-0.0, 4.6, 15.76], [-2.68, 10.74, 15.76], [2.68, 7.67, 15.76], [3.78, 9.2, 16.41], [-1.57, 12.06, 16.77], [-1.57, 15.55, 16.77], [-3.78, 10.95, 17.41], [1.57, 7.46, 17.41], [1.57, 4.6, 17.78], [-0.0, 9.2, 18.42], [2.68, 6.14, 18.42], [-2.68, 12.27, 18.42], [-1.57, 13.8, 19.06], [3.72, 7.49, 19.46], [-1.64, 10.91, 19.47], [1.52, 6.33, 20.05], [1.53, 2.87, 20.05], [1.49, 9.2, 20.49], [0.03, 4.6, 21.08], [-2.77, 10.75, 21.11], [2.58, 7.65, 21.1], [3.65, 9.2, 21.87], [-1.56, 12.09, 22.01], [-1.57, 15.51, 22.01], [-3.84, 11.1, 22.75], [1.51, 7.29, 22.74], [1.56, 4.6, 23.47], [4.83, 9.21, 23.96], [2.84, 6.12, 23.72], [-2.51, 12.28, 23.72], [-1.45, 13.8, 24.42], [3.5, 7.48, 24.82], [-1.85, 10.91, 24.82], [1.79, 10.92, 6.71], [-3.57, 7.48, 6.71], [1.3, 13.8, 7.26], [-4.88, 9.2, 7.54], [-2.92, 6.13, 7.83], [2.43, 12.27, 7.83], [-1.64, 4.6, 8.04], [-1.59, 7.29, 8.8], [3.76, 11.11, 8.81], [1.49, 15.53, 9.55], [1.49, 12.08, 9.55], [-3.73, 9.2, 9.71], [-0.07, 13.8, 10.42], [2.7, 10.75, 10.44], [-2.65, 7.65, 10.44], [-1.57, 9.2, 11.08], [-1.55, 2.85, 11.48], [-1.55, 6.35, 11.48], [1.57, 10.95, 12.1], [-3.78, 7.46, 12.1], [1.57, 13.8, 12.47], [-0.0, 18.41, 13.11], [-2.68, 6.14, 13.11], [2.68, 12.27, 13.11], [-1.57, 4.6, 13.75], [-1.57, 7.46, 14.12], [3.78, 10.95, 14.12], [1.57, 15.55, 14.76], [1.57, 12.06, 14.76], [-3.78, 9.2, 15.12], [-0.0, 13.8, 15.76], [2.68, 10.74, 15.76], [-2.68, 7.67, 15.76], [-1.57, 9.2, 16.41], [-1.57, 2.86, 16.77], [-1.57, 6.35, 16.77], [1.57, 10.95, 17.41], [-3.78, 7.46, 17.41], [1.57, 13.8, 17.78], [-0.0, 18.41, 18.42], [-2.68, 6.14, 18.42], [2.68, 12.27, 18.42], [-1.57, 4.6, 19.06], [-1.64, 7.49, 19.47], [3.72, 10.91, 19.46], [1.52, 15.54, 20.05], [1.52, 12.07, 20.05], [-3.86, 9.2, 20.5], [0.04, 13.8, 21.07], [2.58, 10.75, 21.11], [-2.77, 7.65, 21.11], [-1.7, 9.2, 21.87], [-1.57, 2.88, 22.02], [-1.57, 6.31, 22.02], [1.51, 11.12, 22.74], [-3.84, 7.29, 22.75], [1.55, 13.81, 23.47], [-0.52, 9.21, 23.96], [-2.51, 6.13, 23.73], [2.83, 12.28, 23.73], [-1.46, 4.6, 24.44], [-1.85, 7.5, 24.82], [3.48, 10.9, 24.82], [-2.67, 13.55, 38.09], [-1.27, 13.39, 38.09], [-2.68, 13.57, 34.58], [-1.83, 14.7, 34.58], [-2.73, 13.6, 31.12], [-1.32, 13.44, 31.12], [-2.74, 13.63, 27.61], [-1.89, 14.76, 27.62], [0.99, 8.23, 38.09], [2.39, 8.06, 38.09], [0.99, 8.24, 34.58], [1.83, 9.37, 34.58], [0.94, 8.28, 31.13], [2.34, 8.12, 31.12], [0.92, 8.3, 27.64], [1.76, 9.43, 27.65], [2.96, 6.77, 38.09], [-0.99, 15.81, 38.09], [2.96, 6.79, 34.58], [3.8, 7.92, 34.58], [2.91, 6.83, 31.12], [-1.04, 15.87, 31.12], [2.89, 6.85, 27.66], [3.74, 7.98, 27.68], [-0.7, 12.1, 38.09], [0.7, 11.94, 38.09], [-0.7, 12.12, 34.58], [0.14, 13.24, 34.58], [-0.75, 12.15, 31.12], [0.66, 11.99, 31.12], [-0.77, 12.18, 27.62], [0.08, 13.3, 27.61], [1.27, 10.65, 38.09], [2.67, 10.49, 38.09], [1.27, 10.66, 34.58], [2.11, 11.79, 34.58], [1.22, 10.7, 31.12], [2.63, 10.54, 31.12], [1.2, 10.72, 27.63], [2.05, 11.85, 27.63], [3.24, 9.19, 38.09], [4.65, 9.03, 38.09], [3.24, 9.21, 34.58], [4.08, 10.34, 34.58], [3.19, 9.24, 31.12], [4.59, 9.08, 31.12], [3.17, 9.27, 27.68], [4.02, 10.4, 27.67], [-0.42, 14.52, 38.09], [0.98, 14.36, 38.09], [-0.42, 14.54, 34.58], [0.42, 15.67, 34.58], [-0.47, 14.57, 31.12], [0.94, 14.41, 31.12], [-0.49, 14.59, 27.63], [0.36, 15.72, 27.64], [1.55, 13.07, 38.09], [2.96, 12.91, 38.09], [1.55, 13.08, 34.58], [2.39, 14.21, 34.58], [1.5, 13.12, 31.12], [2.91, 12.96, 31.12], [1.49, 13.14, 27.61], [2.33, 14.27, 27.62], [3.52, 11.62, 38.09], [-0.42, 2.25, 38.09], [3.52, 11.63, 34.58], [-0.98, 3.56, 34.58], [3.47, 11.67, 31.13], [-0.47, 2.3, 31.12], [3.45, 11.69, 27.65], [-1.05, 3.61, 27.63], [0.14, 0.96, 38.09], [-3.8, 10.0, 38.09], [0.14, 0.97, 34.58], [0.99, 2.1, 34.58], [0.09, 1.01, 31.13], [-3.85, 10.06, 31.13], [0.07, 1.04, 27.66], [0.92, 2.16, 27.65], [-0.14, 16.94, 38.09], [-4.08, 7.58, 38.09], [-0.14, 16.96, 34.58], [-4.64, 8.89, 34.58], [-0.19, 16.99, 31.13], [-4.14, 7.63, 31.13], [-0.21, 17.02, 27.67], [-4.71, 8.94, 27.67], [-3.52, 6.29, 38.09], [-2.11, 6.13, 38.09], [-3.52, 6.3, 34.58], [-2.67, 7.43, 34.58], [-3.57, 6.34, 31.12], [-2.16, 6.18, 31.12], [-3.58, 6.36, 27.64], [-2.74, 7.49, 27.67], [-1.55, 4.84, 38.09], [-0.14, 4.67, 38.09], [-1.55, 4.85, 34.58], [-0.7, 5.98, 34.58], [-1.6, 4.89, 31.13], [-0.19, 4.72, 31.12], [-1.61, 4.91, 27.63], [-0.77, 6.04, 27.63], [0.42, 3.38, 38.09], [1.83, 3.22, 38.09], [0.42, 3.4, 34.58], [1.27, 4.53, 34.58], [0.38, 3.43, 31.12], [1.78, 3.27, 31.12], [0.36, 3.45, 27.63], [1.2, 4.58, 27.61], [-3.24, 8.71, 38.09], [-1.83, 8.55, 38.09], [-3.24, 8.72, 34.58], [-2.39, 9.85, 34.58], [-3.29, 8.76, 31.12], [-1.88, 8.6, 31.12], [-3.3, 8.78, 27.67], [-2.46, 9.91, 27.66], [-1.27, 7.26, 38.09], [0.14, 7.1, 38.09], [-1.27, 7.27, 34.58], [-0.42, 8.4, 34.58], [-1.32, 7.31, 31.13], [0.09, 7.15, 31.13], [-1.33, 7.33, 27.66], [-0.48, 8.47, 27.65], [0.7, 5.8, 38.09], [2.11, 5.64, 38.09], [0.7, 5.82, 34.58], [1.55, 6.95, 34.58], [0.66, 5.86, 31.13], [2.06, 5.69, 31.12], [0.64, 5.87, 27.63], [1.48, 7.0, 27.64], [-2.96, 11.13, 38.09], [-1.55, 10.97, 38.09], [-2.96, 11.15, 34.58], [-2.11, 12.28, 34.58], [-3.0, 11.19, 31.13], [-1.6, 11.02, 31.12], [-3.02, 11.21, 27.64], [-2.17, 12.35, 27.62], [-0.99, 9.68, 38.09], [0.42, 9.52, 38.09], [-0.99, 9.69, 34.58], [-0.14, 10.82, 34.58], [-1.03, 9.73, 31.12], [0.38, 9.57, 31.12], [-1.05, 9.76, 27.65], [-0.21, 10.89, 27.62]], "relaxed_positions_A": [[-3.56, 10.92, 6.71], [1.78, 7.48, 6.71], [1.3, 4.6, 7.26], [0.47, 9.2, 7.54], [2.43, 6.13, 7.83], [-2.92, 12.27, 7.83], [-1.64, 13.8, 8.04], [3.76, 7.29, 8.8], [-1.59, 11.11, 8.81], [1.49, 6.32, 9.55], [1.49, 2.88, 9.55], [1.62, 9.2, 9.71], [-0.07, 4.6, 10.42], [-2.65, 10.75, 10.44], [2.7, 7.65, 10.44], [3.78, 9.2, 11.08], [-1.55, 12.05, 11.48], [-1.55, 15.56, 11.48], [-3.78, 10.95, 12.1], [1.57, 7.46, 12.1], [1.57, 4.6, 12.47], [0.0, 9.2, 13.11], [2.68, 6.14, 13.11], [-2.68, 12.27, 13.11], [-1.57, 13.8, 13.75], [3.78, 7.46, 14.12], [-1.57, 10.95, 14.12], [1.57, 6.35, 14.76], [1.57, 2.86, 14.76], [1.57, 9.2, 15.12], [0.0, 4.6, 15.76], [-2.68, 10.74, 15.76], [2.68, 7.67, 15.76], [3.78, 9.2, 16.41], [-1.57, 12.06, 16.77], [-1.57, 15.55, 16.77], [-3.78, 10.95, 17.41], [1.57, 7.46, 17.41], [1.57, 4.6, 17.78], [0.0, 9.2, 18.42], [2.68, 6.14, 18.42], [-2.68, 12.27, 18.42], [-1.57, 13.8, 19.06], [3.71, 7.51, 19.44], [-1.64, 10.9, 19.45], [1.52, 6.34, 20.03], [1.52, 2.86, 20.03], [1.49, 9.2, 20.47], [0.05, 4.6, 21.14], [-2.77, 10.75, 21.09], [2.58, 7.66, 21.09], [3.65, 9.2, 21.84], [-1.56, 12.08, 21.97], [-1.56, 15.53, 21.96], [-3.83, 11.13, 22.72], [1.53, 7.28, 22.72], [1.57, 4.6, 23.49], [4.82, 9.2, 23.98], [2.86, 6.12, 23.68], [-2.49, 12.28, 23.69], [-1.36, 13.8, 24.25], [3.51, 7.49, 24.76], [-1.85, 10.91, 24.77], [1.79, 10.92, 6.71], [-3.57, 7.48, 6.71], [1.3, 13.8, 7.26], [-4.88, 9.2, 7.54], [-2.92, 6.13, 7.83], [2.43, 12.27, 7.83], [-1.64, 4.6, 8.04], [-1.59, 7.29, 8.8], [3.76, 11.11, 8.81], [1.49, 15.53, 9.55], [1.49, 12.08, 9.55], [-3.73, 9.2, 9.71], [-0.07, 13.8, 10.42], [2.7, 10.75, 10.44], [-2.65, 7.65, 10.44], [-1.57, 9.2, 11.08], [-1.55, 2.85, 11.48], [-1.55, 6.35, 11.48], [1.57, 10.95, 12.1], [-3.78, 7.46, 12.1], [1.57, 13.8, 12.47], [0.0, 18.41, 13.11], [-2.68, 6.14, 13.11], [2.68, 12.27, 13.11], [-1.57, 4.6, 13.75], [-1.57, 7.46, 14.12], [3.78, 10.95, 14.12], [1.57, 15.55, 14.76], [1.57, 12.06, 14.76], [-3.78, 9.2, 15.12], [0.0, 13.8, 15.76], [2.68, 10.74, 15.76], [-2.68, 7.67, 15.76], [-1.57, 9.2, 16.41], [-1.57, 2.86, 16.77], [-1.57, 6.35, 16.77], [1.57, 10.95, 17.41], [-3.78, 7.46, 17.41], [1.57, 13.8, 17.78], [0.0, 18.41, 18.42], [-2.68, 6.14, 18.42], [2.68, 12.27, 18.42], [-1.57, 4.6, 19.06], [-1.64, 7.5, 19.45], [3.71, 10.9, 19.45], [1.52, 15.54, 20.03], [1.52, 12.07, 20.03], [-3.86, 9.21, 20.47], [0.04, 13.8, 21.14], [2.58, 10.75, 21.09], [-2.77, 7.66, 21.09], [-1.7, 9.2, 21.84], [-1.56, 2.88, 21.96], [-1.57, 6.32, 21.96], [1.52, 11.12, 22.72], [-3.83, 7.28, 22.72], [1.57, 13.8, 23.49], [-0.54, 9.21, 23.99], [-2.5, 6.12, 23.68], [2.85, 12.28, 23.68], [-1.36, 4.6, 24.24], [-1.85, 7.49, 24.77], [3.5, 10.91, 24.76], [-2.78, 13.63, 37.87], [-1.38, 13.47, 37.87], [-2.78, 13.64, 34.36], [-1.94, 14.77, 34.36], [-2.71, 13.6, 31.0], [-1.3, 13.44, 31.0], [-2.75, 13.63, 27.58], [-1.91, 14.77, 27.59], [0.88, 8.3, 37.87], [2.28, 8.14, 37.87], [0.88, 8.31, 34.36], [1.72, 9.44, 34.36], [0.95, 8.28, 31.0], [2.36, 8.11, 31.0], [0.9, 8.31, 27.6], [1.75, 9.44, 27.6], [2.85, 6.85, 37.87], [-1.1, 15.89, 37.87], [2.85, 6.86, 34.36], [3.69, 7.99, 34.36], [2.92, 6.82, 31.0], [-1.02, 15.86, 31.0], [2.87, 6.85, 27.61], [3.72, 7.98, 27.62], [-0.81, 12.17, 37.87], [0.59, 12.01, 37.87], [-0.81, 12.19, 34.36], [0.03, 13.32, 34.36], [-0.74, 12.15, 30.99], [0.67, 11.99, 31.0], [-0.78, 12.18, 27.58], [0.06, 13.31, 27.57], [1.16, 10.72, 37.87], [2.56, 10.56, 37.87], [1.16, 10.74, 34.36], [2.0, 11.87, 34.36], [1.23, 10.7, 31.0], [2.64, 10.53, 31.0], [1.18, 10.73, 27.59], [2.03, 11.86, 27.59], [3.13, 9.27, 37.87], [4.54, 9.11, 37.87], [3.13, 9.28, 34.36], [3.97, 10.41, 34.36], [3.2, 9.24, 31.01], [4.61, 9.08, 31.0], [3.16, 9.27, 27.62], [4.01, 10.41, 27.62], [-0.53, 14.6, 37.87], [0.87, 14.44, 37.87], [-0.53, 14.61, 34.36], [0.31, 15.74, 34.36], [-0.46, 14.57, 31.0], [0.95, 14.41, 31.0], [-0.5, 14.6, 27.58], [0.34, 15.73, 27.59], [1.44, 13.14, 37.87], [2.85, 12.98, 37.87], [1.44, 13.16, 34.36], [2.28, 14.29, 34.36], [1.52, 13.12, 31.0], [2.92, 12.96, 31.0], [1.47, 13.15, 27.57], [2.31, 14.28, 27.58], [3.41, 11.69, 37.87], [-0.53, 2.33, 37.87], [3.41, 11.7, 34.36], [-1.09, 3.63, 34.36], [3.49, 11.67, 31.0], [-0.46, 2.3, 31.0], [3.44, 11.69, 27.61], [-1.07, 3.62, 27.59], [0.03, 1.03, 37.87], [-3.91, 10.08, 37.87], [0.03, 1.05, 34.36], [0.88, 2.18, 34.36], [0.11, 1.01, 31.01], [-3.84, 10.05, 31.0], [0.06, 1.04, 27.61], [0.91, 2.17, 27.6], [-0.25, 17.02, 37.87], [-4.19, 7.65, 37.87], [-0.25, 17.03, 34.36], [-4.75, 8.96, 34.36], [-0.17, 16.99, 31.0], [-4.12, 7.63, 31.0], [-0.22, 17.02, 27.61], [-4.73, 8.95, 27.61], [-3.63, 6.36, 37.87], [-2.22, 6.2, 37.87], [-3.63, 6.38, 34.36], [-2.78, 7.51, 34.36], [-3.55, 6.34, 31.0], [-2.15, 6.17, 31.0], [-3.6, 6.37, 27.59], [-2.75, 7.5, 27.62], [-1.66, 4.91, 37.87], [-0.25, 4.75, 37.87], [-1.66, 4.92, 34.36], [-0.81, 6.05, 34.36], [-1.58, 4.88, 31.0], [-0.18, 4.72, 31.0], [-1.63, 4.92, 27.59], [-0.78, 6.05, 27.6], [0.31, 3.46, 37.87], [1.72, 3.3, 37.87], [0.31, 3.47, 34.36], [1.16, 4.6, 34.36], [0.39, 3.43, 31.0], [1.79, 3.27, 31.0], [0.34, 3.46, 27.59], [1.19, 4.59, 27.58], [-3.35, 8.78, 37.87], [-1.94, 8.62, 37.87], [-3.35, 8.8, 34.36], [-2.5, 9.93, 34.36], [-3.27, 8.76, 31.0], [-1.87, 8.6, 31.0], [-3.32, 8.79, 27.61], [-2.48, 9.92, 27.61], [-1.38, 7.33, 37.87], [0.03, 7.17, 37.87], [-1.38, 7.35, 34.36], [-0.53, 8.48, 34.36], [-1.3, 7.31, 31.0], [0.11, 7.14, 31.0], [-1.35, 7.34, 27.62], [-0.5, 8.47, 27.61], [0.59, 5.88, 37.87], [2.0, 5.72, 37.87], [0.59, 5.89, 34.36], [1.44, 7.02, 34.36], [0.67, 5.85, 31.0], [2.08, 5.69, 31.0], [0.62, 5.88, 27.59], [1.47, 7.02, 27.6], [-3.07, 11.21, 37.87], [-1.66, 11.04, 37.87], [-3.07, 11.22, 34.36], [-2.22, 12.35, 34.36], [-2.99, 11.18, 31.0], [-1.58, 11.02, 31.0], [-3.04, 11.21, 27.6], [-2.19, 12.34, 27.58], [-1.1, 9.75, 37.87], [0.31, 9.59, 37.87], [-1.1, 9.77, 34.36], [-0.25, 10.9, 34.36], [-1.02, 9.73, 31.0], [0.39, 9.57, 31.0], [-1.07, 9.76, 27.6], [-0.22, 10.89, 27.59]], "largest_force_eV_per_A": 0.15}, "notes_on_the_results": {"warnings": ["C has few states at its Fermi level, which its faces, strain or doping can therefore move, and it's calculated without spin–orbit coupling. On this k-mesh its slab shows a gap of 0.24 eV, within which that level is unsure, and the standard errors allow half of it."]}, "run_times": ["structure search with the learned potential PET-MAD and D3 (278 atoms): 1,626 s on 16 vCPUs (AMD EPYC).", "r²SCAN+rVV10 potentials and edges of a bulk crystal in our DFT code (9 atoms): 5 s on 16 vCPUs (AMD EPYC).", "HSE06 band edges of a bulk crystal in our DFT code (9 atoms): 10 s on 16 vCPUs (AMD EPYC).", "r²SCAN+rVV10 relaxation of a slab in our DFT code, 3 runs (126 to 278 atoms): 100 to 1,870 s each on 16 vCPUs (Intel Xeon).", "r²SCAN+rVV10 single point of a slab in our DFT code (278 atoms): 202 s on 60 vCPUs (AMD EPYC).", "r²SCAN+rVV10 single point of a slab in our DFT code, 2 runs (126 to 152 atoms): 111 to 213 s each on 16 vCPUs (Intel Xeon)."]}